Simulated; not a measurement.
{"series": "Core-level shifts of the host's atoms around a guest on a site of Mg next to an interstitial H in rock-salt MgO", "what_changes": "the guest and the charge, and with them at times the shape or the kind of site", "about": "These values are gathered from the members' own records, and the series may have further members that aren't given here. A pair of members is compared in the methods that have both. The methods disagree on it if two put it in opposite orders, each by more than any stated margin, and it's otherwise too close to tell if one is within that margin. Signs are counted likewise. A percentage is null where the mean size is within the margin. Agreement between methods doesn't show that they're right.", "quantities": [{"quantity": "the O 1s shift of any O that is bonded to H, or else of the defect's own O, or else of the one whose bonds it changes most, or if our count of bonds finds none, of the one within 5.5 Å that has the largest initial-state shift, against its own site in the perfect crystal (or, if it's on none, the mean of the sites), in eV", "methods_and_checks": ["Each is a ΔSCF shift in VASP, with a whole core hole, on r²SCAN's structure in a cell of 160 sites, and is positive for a higher binding energy. A small v is a vacancy. This method missed its lab check: r²SCAN's shifts of hosts' atoms were a mean 56% off those measured for the same bonds at surfaces, at interfaces and in films, mostly too large at charged defects and too small at neutral ones, and its shifts of guests were 89% off. That of Si–H in silicon had the wrong sign, and no metal's line was checked."], "members": [{"member": "Al_Mg–H_i(0)", "note": "The O is on or near a site of its own, 1.8 Å from the nearest part of the defect, and has 1 Al at 1.79 Å and 4 Mg at 2.00 to 2.26 Å. Another O's initial-state shift in r²SCAN is the other way, +0.58 eV against this one's -0.62.", "r²SCAN": -0.62, "HSE06": -0.6, "PBEsol": -0.57}, {"member": "B_Mg–H_i(+2)", "note": "The O is on or near a site of its own, 1.0 Å from the nearest part of the defect, and has 1 H at 0.98 Å and 5 Mg at 2.14 to 2.19 Å.", "r²SCAN": 3.2, "HSE06": 3.21, "PBEsol": 2.98}, {"member": "B_Mg–H_i(0)", "note": "The O is on or near a site of its own, 1.6 Å from the nearest part of the defect, and has 1 B at 1.56 Å and 5 Mg at 2.07 to 2.32 Å. Another O shifts the other way, by -0.94 eV in r²SCAN.", "r²SCAN": 1.01, "HSE06": 1.02, "PBEsol": 0.98}, {"member": "Ga_Mg–H_i(-2)", "note": "The O is on or near a site of its own, 2.1 Å from the nearest part of the defect, and has 5 Mg at 1.90 to 2.24 Å and 1 Ga at 2.32 Å.", "r²SCAN": -2.06, "HSE06": -2.02, "PBEsol": -1.94}, {"member": "Ga_Mg–H_i(0)", "note": "The O is on or near a site of its own, 1.9 Å from the nearest part of the defect, and has 1 Ga at 1.93 Å and 5 Mg at 2.14 to 2.20 Å. Another O shifts the other way, by -1.05 eV in r²SCAN.", "r²SCAN": 0.7, "HSE06": 0.73, "PBEsol": 0.64}, {"member": "Li_Mg–H_i(0)", "note": "The O is on or near a site of its own, 1.0 Å from the nearest part of the defect, and has 1 H at 0.98 Å, 5 Mg at 2.14 to 2.24 Å and 1 Li at 2.48 Å.", "r²SCAN": 2.59, "HSE06": 2.61, "PBEsol": 2.38}, {"member": "Na_Mg–H_i(0)", "note": "The O is on or near a site of its own, 1.0 Å from the nearest part of the defect, and has 1 H at 0.97 Å, 5 Mg at 2.09 to 2.29 Å and 1 Na at 2.35 Å.", "r²SCAN": 2.79, "HSE06": 2.8, "PBEsol": 2.55}, {"member": "Sc_Mg–H_i(0)", "note": "The O is on or near a site of its own, 2.2 Å from the nearest part of the defect, and has 5 Mg at 2.10 to 2.14 Å and 1 Sc at 2.19 Å. Another O's initial-state shift in r²SCAN is the other way, -0.48 eV against this one's +0.27.", "r²SCAN": 0.07, "HSE06": 0.12, "PBEsol": 0.06}, {"member": "Ti_Mg–H_i(+1)", "note": "The O is on or near a site of its own, 2.1 Å from the nearest part of the defect, and has 1 Ti at 2.10 Å and 5 Mg at 2.13 to 2.21 Å.", "r²SCAN": 0.62, "HSE06": 0.65, "PBEsol": 0.6}], "agreement": {"margin": 0.1, "all methods": {"on_each_member's_sign": {"agree": 8, "disagree": 0, "too_close_to_tell": 1}, "on_each_pair's_order": {"agree": 35, "disagree": 0, "too_close_to_tell": 1}}, "HSE06 against r²SCAN": {"on_each_member's_sign": {"agree": 8, "disagree": 0, "too_close_to_tell": 1}, "on_each_pair's_order": {"agree": 35, "disagree": 0, "too_close_to_tell": 1}, "mean_difference": 0.0244, "mean_absolute_difference_as_percent_of_the_mean_size": 1.6, "mean_absolute_difference_in_changes_between_members_as_percent_of_their_mean_size": 0.8}, "PBEsol against r²SCAN": {"on_each_member's_sign": {"agree": 8, "disagree": 0, "too_close_to_tell": 1}, "on_each_pair's_order": {"agree": 35, "disagree": 0, "too_close_to_tell": 1}, "mean_difference": -0.0689, "mean_absolute_difference_as_percent_of_the_mean_size": 7.0, "mean_absolute_difference_in_changes_between_members_as_percent_of_their_mean_size": 7.3}}}, {"quantity": "the Mg 2p shift of the defect's own Mg, or else of the one whose bonds it changes most, or if our count of bonds finds none, of the one within 5.5 Å that has the largest initial-state shift, against its own site in the perfect crystal (or, if it's on none, the mean of the sites), in eV", "methods_and_checks": ["Each is a ΔSCF shift in VASP, with a whole core hole, on r²SCAN's structure in a cell of 160 sites, and is positive for a higher binding energy. A small v is a vacancy. This method missed its lab check: r²SCAN's shifts of hosts' atoms were a mean 56% off those measured for the same bonds at surfaces, at interfaces and in films, mostly too large at charged defects and too small at neutral ones, and its shifts of guests were 89% off. That of Si–H in silicon had the wrong sign, and no metal's line was checked. In our test on one pair of gas molecules, the frozen core of this PAW file for Mg made the Mg 2p shift 13% larger than all-electron ΔSCF's in PySCF."], "members": [{"member": "Al_Mg–H_i(0)", "note": "The Mg is on or near a site of its own, 1.7 Å from the nearest part of the defect, and has 1 H at 1.72 Å and 6 O at 2.04 to 2.60 Å. Another Mg's initial-state shift in r²SCAN is the other way, +0.24 eV against this one's -0.07.", "r²SCAN": -0.18, "HSE06": -0.16, "PBEsol": -0.18}, {"member": "B_Mg–H_i(+2)", "note": "The Mg is on or near a site of its own, 2.4 Å from the nearest part of the defect, and has 6 O at 1.99 to 2.18 Å and 1 B at 2.42 Å.", "r²SCAN": 1.07, "HSE06": 1.06, "PBEsol": 1.03}, {"member": "Ga_Mg–H_i(-2)", "note": "The Mg is on or near a site of its own, 1.8 Å from the nearest part of the defect, and has 1 H at 1.78 Å and 6 O at 2.13 to 2.24 Å. A list of an atom's neighbours stops at twelve or fourteen, and may skip mere contacts, so more atoms can lie within its range of lengths.", "r²SCAN": -0.67, "HSE06": -0.65, "PBEsol": -0.69}, {"member": "Li_Mg–H_i(0)", "note": "The Mg is on or near a site of its own, 2.0 Å from the nearest part of the defect, and has 1 H at 1.99 Å and 6 O at 1.99 to 2.24 Å. Another Mg's initial-state shift in r²SCAN is the other way, -0.20 eV against this one's +0.28.", "r²SCAN": 0.25, "HSE06": 0.24, "PBEsol": 0.23}, {"member": "Na_Mg–H_i(0)", "note": "The Mg is on or near a site of its own, 2.0 Å from the nearest part of the defect, and has 6 O at 1.98 to 2.29 Å and 1 H at 2.00 Å. Another Mg's initial-state shift in r²SCAN is the other way, -0.32 eV against this one's +0.33.", "r²SCAN": 0.3, "HSE06": 0.3, "PBEsol": 0.27}, {"member": "Sc_Mg–H_i(0)", "note": "The Mg is on or near a site of its own, 1.8 Å from the nearest part of the defect, and has 1 H at 1.82 Å and 6 O at 2.08 to 2.28 Å. Another Mg's initial-state shift in r²SCAN is the other way, -0.18 eV against this one's +0.29.", "r²SCAN": 0.2, "HSE06": 0.21, "PBEsol": 0.18}, {"member": "Ti_Mg–H_i(+1)", "note": "The Mg is on or near a site of its own, 1.9 Å from the nearest part of the defect, and has 1 H at 1.92 Å and 6 O at 2.05 to 2.26 Å.", "r²SCAN": 0.71, "HSE06": 0.74, "PBEsol": 0.66}], "agreement": {"margin": 0.1, "all methods": {"on_each_member's_sign": {"agree": 7, "disagree": 0}, "on_each_pair's_order": {"agree": 18, "disagree": 0, "too_close_to_tell": 3}}, "HSE06 against r²SCAN": {"on_each_member's_sign": {"agree": 7, "disagree": 0}, "on_each_pair's_order": {"agree": 18, "disagree": 0, "too_close_to_tell": 3}, "mean_difference": 0.00857, "mean_absolute_difference_as_percent_of_the_mean_size": 3.0, "mean_absolute_difference_in_changes_between_members_as_percent_of_their_mean_size": 2.8}, "PBEsol against r²SCAN": {"on_each_member's_sign": {"agree": 7, "disagree": 0}, "on_each_pair's_order": {"agree": 18, "disagree": 0, "too_close_to_tell": 3}, "mean_difference": -0.0257, "mean_absolute_difference_as_percent_of_the_mean_size": 5.3, "mean_absolute_difference_in_changes_between_members_as_percent_of_their_mean_size": 2.8}}}]}